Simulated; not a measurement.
{"series": "Ions by the loss of F from TiFX2, in the gas", "what_changes": "the ligand X", "about": "These values are gathered from the members' own records, and the series may have further members that aren't given here. A pair of members is compared in the methods that have both. The methods disagree on it if two put it in opposite orders, each by more than any stated margin, and it's otherwise too close to tell if one is within that margin. Signs are counted likewise. A percentage is null where the mean size is within the margin. Agreement between methods doesn't show that they're right.", "quantities": [{"quantity": "the threshold at 0 K of dissociative attachment, with the electron on what is lost, in eV", "methods_and_checks": ["A threshold is the least energy that an electron has to bring for the parts at rest, with no barrier or resonance calculated, and a negative one means that the step gives out energy. Single points in PySCF, in a triple-zeta basis with diffuse functions (quadruple zeta for CCSD(T)), on ωB97X-D3(BJ) structures, with a shared spin–orbit shift and, unless the value is vertical, zero-point energy. A member may never have been made. Each ion has the lowest form that any start reached. Other isomers weren't searched for, and may lie lower. Thresholds of attachment aren't checked against measurements."], "members": [{"member": "e⁻ + TiH2F → TiH2 + F⁻ (X = H)", "note": "In ωB97M-V, TiH2F slid away from the electronic state that it started in.", "ωB97M-V": 2.92, "PBE0-D3(BJ)": 2.94, "r²SCAN-D4": 3.09, "B2GP-PLYP-D3(BJ)": 2.96, "CCSD(T)": 3.15}, {"member": "e⁻ + TiFCl2 → TiCl2 + F⁻ (X = Cl)", "ωB97M-V": 2.64, "PBE0-D3(BJ)": 2.73, "r²SCAN-D4": 2.97, "B2GP-PLYP-D3(BJ)": 2.67, "CCSD(T)": 2.84}, {"member": "e⁻ + TiF(OH)2 → Ti(OH)2 + F⁻ (X = OH, hydroxo)", "ωB97M-V": 3.0, "PBE0-D3(BJ)": 3.02, "r²SCAN-D4": 3.18, "B2GP-PLYP-D3(BJ)": 2.96, "CCSD(T)": 3.13}], "agreement": {"margin": 0.05, "all methods": {"on_each_member's_sign": {"agree": 3, "disagree": 0}, "on_each_pair's_order": {"agree": 2, "disagree": 0, "too_close_to_tell": 1}}, "PBE0-D3(BJ) against ωB97M-V": {"on_each_member's_sign": {"agree": 3, "disagree": 0}, "on_each_pair's_order": {"agree": 3, "disagree": 0}, "mean_difference": 0.0433, "mean_absolute_difference_as_percent_of_the_mean_size": 1.5, "mean_absolute_difference_in_changes_between_members_as_percent_of_their_mean_size": 19.4}, "r²SCAN-D4 against ωB97M-V": {"on_each_member's_sign": {"agree": 3, "disagree": 0}, "on_each_pair's_order": {"agree": 3, "disagree": 0}, "mean_difference": 0.227, "mean_absolute_difference_as_percent_of_the_mean_size": 7.9, "mean_absolute_difference_in_changes_between_members_as_percent_of_their_mean_size": 44.4}, "B2GP-PLYP-D3(BJ) against ωB97M-V": {"on_each_member's_sign": {"agree": 3, "disagree": 0}, "on_each_pair's_order": {"agree": 2, "disagree": 0, "too_close_to_tell": 1}, "mean_difference": 0.01, "mean_absolute_difference_as_percent_of_the_mean_size": 1.3, "mean_absolute_difference_in_changes_between_members_as_percent_of_their_mean_size": 22.2}, "CCSD(T) against ωB97M-V": {"on_each_member's_sign": {"agree": 3, "disagree": 0}, "on_each_pair's_order": {"agree": 2, "disagree": 0, "too_close_to_tell": 1}, "mean_difference": 0.187, "mean_absolute_difference_as_percent_of_the_mean_size": 6.5, "mean_absolute_difference_in_changes_between_members_as_percent_of_their_mean_size": 27.8}}}]}